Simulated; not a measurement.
{"material": "P-3m1 CaO₂H₂(0001) on R-3m BaNiF₆(11-20)", "family": "junctions of semiconductors and insulators", "design": {"substrate": "BaNiF6", "film": "CaO2H2", "fit": 1}, "method": "One abrupt interface between two stoichiometric slabs in vacuum, at 0 K, with the film strained to the substrate. Indices are on the axes of each space group's standard setting. Each crystal was relaxed beforehand in r²SCAN+rVV10 in VASP. The learned potential PET-MAD ranked its faces and endings, and with D3 chose the arrangement, and but for magnetic metals and some other magnets set the film's thinning and inner displacements and each slab's far face, which DFT holds as they are. r²SCAN+rVV10 in our DFT code (PAW, 480 eV, dipole correction) relaxed up to 6 Å on each side of the interface, and the same atoms of each slab alone, for up to three pairs of endings. The values are those of the pair with the highest work of separation less the cost of its two cuts, which is the potential's less what the bare slabs gain in DFT. Band edges are those of the unstrained bulk crystals in HSE06, plus any spin–orbit shift from r²SCAN in VASP, lined up by the atoms' potentials in each slab's middle, and followed to the interface along any field there.", "check_against_measurements": {"summary": "The valence offsets were compared with published measurements on 103 pairs, whatever face was measured, and the conduction offsets on 40, many of them derived from measured gaps. They were 0.91 and 0.93 eV off (root mean square). Half of the valence offsets were within 0.38 eV, but 19 missed by over 1 eV, and the worst by 3.9 eV. Sorted afterwards, those with a face that is said to be made neutral by a partly filled plane, or with a warning of a field, did no better than predicting no change, and those with a gap of over 6 eV were about 1.2 eV off. The work and the dipole are unchecked. About a fifth of the library was added after this comparison: most of its magnets, ordered alloys and semimetals, every crystal of over 24 atoms, and those with Pr, Nd or a noble gas.", "properties": {"valence offset": {"bar": "missed, with a mean error in a change of 0.92 eV, against a bar of 0.35 and 1.76 for predicting no change", "least_change_taken_as_resolved": "0.95 eV"}, "conduction offset": {"bar": "missed, with a mean error in a change of 0.70 eV, against a bar of 0.35 and 1.42 for predicting no change", "least_change_taken_as_resolved": "0.95 eV"}}}, "warnings": ["Nothing tests how far the two crystals would react in time, or whether this interface could be grown. Other faces, endings or oxygen contents can give very different values."], "substrate": {"formula": "BaNiF6", "space_group": "R-3m", "lattice_lengths_A": [7.248, 7.248, 6.913], "face": "(11-20)", "cells_in_the_ending": 1, "outer_planes_before_relaxing": "F₂, BaNiF₂ at 1.2 Å, F₂ at 2.5 Å", "on_the_relaxed_bare_face": "each element's outermost atom lies at a depth of 0.0 Å for F, 1.3 Å for Ni and 1.4 Å for Ba", "hse06_gap_eV": 3.98, "r2scan_rvv10_gap_without_spin_orbit_coupling_eV": 2.13, "spin_orbit_coupling_included": true, "bare_ionisation_energy_eV": 10.59, "bare_electron_affinity_eV": 6.61}, "film": {"formula": "CaO2H2", "space_group": "P-3m1", "lattice_lengths_A": [3.573, 3.573, 4.729], "face": "(0001)", "cells_in_the_ending": 1, "outer_planes_before_relaxing": "H, O at 1.0 Å, Ca at 2.1 Å", "on_the_relaxed_bare_face": "each element's outermost atom lies at a depth of 0.0 Å for H, 1.0 Å for O and 2.1 Å for Ca", "note": "The lattice lengths are the unstrained crystal's, and the bare levels the strained film's.", "hse06_gap_eV": 6.14, "r2scan_rvv10_gap_without_spin_orbit_coupling_eV": 4.93, "spin_orbit_coupling_included": false, "bare_ionisation_energy_eV": 5.86, "bare_electron_affinity_eV": -0.28}, "fit": "8 cells of CaO₂H₂(0001) on 3 of BaNiF₆(11-20), with [11-20] along [0001], in 86.8 Å² and 280 atoms; the film is strained by +1.4% and −3.2% in the plane and +0.7% along its normal", "values": {"valence_offset_eV": 2.65, "conduction_offset_eV": 4.81, "work_of_separation_J_per_m2": 0.37, "shortest_distance_across_A": 1.72, "interface_dipole_eV": -2.08, "alignment": "staggered (type II), with the lower conduction edge in BaNiF₆ and the higher valence edge in CaO₂H₂"}, "standard_errors": {}, "definitions": {"valence_offset_eV": "The film's valence edge less the substrate's.", "conduction_offset_eV": "The film's conduction edge less the substrate's.", "work_of_separation_J_per_m2": "The energy to part the interface into two relaxed slabs, with the film still strained.", "shortest_distance_across_A": "The shortest distance between an atom of the substrate and one of the film.", "interface_dipole_eV": "How far joining raises the film's levels against the substrate's, from where a common vacuum level puts them."}, "search": ["the learned potential PET-MAD, with D3's dispersion, relaxed 32 placings, and has a work of separation of 0.71 J/m² for this one", "BaNiF₆ ends, before relaxing and in one cell of its face, in F₂, BaNiF₂ at 1.2 Å, F₂ at 2.5 Å", "CaO₂H₂ ends, before relaxing and in one cell of its face, in H, O at 1.0 Å, Ca at 2.1 Å"], "other_endings": [], "bonding": "shortest distance across 1.72 Å (H–F, the film's atom first); contacts within 1.17 times their covalent radii and 0.7 Å of both atoms' shortest: none", "structure": {"cell_A": [[3.335, 6.056, 0.0], [-10.996, 6.056, 0.0], [0.0, 0.0, 50.4]], "symbols": "F F Ba Ni F F F F F F Ba Ni F F F F F F Ba Ni F F F F F F Ba Ni F F F F F F Ba Ni F F F F F F Ba Ni F F F F F F Ba Ni F F F F F F Ba Ni F F F F F F Ba Ni F F F F F F Ba Ni F F F F F F Ba Ni F F F F F F Ba Ni F F F F F F Ba Ni F F F F F F Ba Ni F F F F F F Ba Ni F F F F H O Ca O H H O Ca O H H O Ca O H H O Ca O H H O Ca O H H O Ca O H H O Ca O H H O Ca O H H O Ca O H H O Ca O H H O Ca O H H O Ca O H H O Ca O H H O Ca O H H O Ca O H H O Ca O H H O Ca O H H O Ca O H H O Ca O H H O Ca O H H O Ca O H H O Ca O H H O Ca O H H O Ca O H H O Ca O H H O Ca O H H O Ca O H H O Ca O H H O Ca O H H O Ca O H H O Ca O H H O Ca O H", "substrate_atoms": 120, "positions_from_the_learned_potential_A": [[-3.46, 9.73, 6.62], [-5.68, 8.47, 6.64], [-0.0, 0.01, 7.99], [-4.55, 9.09, 7.84], [-3.77, 7.48, 7.81], [-5.33, 10.7, 7.84], [-5.66, 8.48, 9.13], [-3.41, 9.68, 9.11], [-2.71, 6.65, 10.33], [-9.74, 5.48, 10.34], [-6.94, 9.09, 11.54], [-8.61, 6.06, 11.58], [-7.86, 4.45, 11.56], [-4.58, 7.67, 11.58], [-9.74, 5.47, 12.82], [-2.69, 6.64, 12.82], [-3.41, 9.67, 13.96], [-5.69, 8.5, 13.96], [-7.66, 12.11, 15.2], [-4.55, 9.08, 15.2], [-3.81, 7.47, 15.2], [-5.29, 10.7, 15.2], [-5.69, 8.5, 16.44], [-3.41, 9.67, 16.44], [-2.69, 6.64, 17.59], [-9.74, 5.47, 17.59], [-6.94, 9.08, 18.75], [-8.6, 6.04, 18.83], [-7.85, 4.43, 18.84], [-4.58, 7.66, 18.86], [-9.72, 5.44, 20.1], [-2.7, 6.65, 20.08], [-3.45, 9.7, 21.35], [-5.67, 8.5, 21.39], [-6.21, 6.06, 22.34], [-4.53, 9.08, 22.63], [-3.73, 7.46, 22.66], [-5.34, 10.69, 22.74], [-5.58, 8.42, 23.91], [-3.42, 9.72, 23.88], [-8.24, 9.73, 6.62], [0.54, 2.41, 6.64], [-1.44, 6.06, 7.99], [1.67, 3.03, 7.84], [-8.55, 7.48, 7.81], [0.89, 4.64, 7.84], [0.56, 2.43, 9.13], [-8.19, 9.68, 9.11], [-7.49, 6.65, 10.33], [-0.19, 5.48, 10.34], [-0.72, 3.03, 11.54], [0.94, 6.06, 11.58], [1.69, 4.45, 11.56], [-9.35, 7.67, 11.58], [-0.19, 5.47, 12.82], [-7.47, 6.64, 12.82], [-8.19, 9.67, 13.96], [0.53, 2.44, 13.96], [-1.44, 6.06, 15.2], [-9.33, 9.08, 15.2], [-8.59, 7.47, 15.2], [0.93, 4.65, 15.2], [0.53, 2.44, 16.44], [-8.19, 9.67, 16.44], [-7.47, 6.64, 17.59], [-0.19, 5.47, 17.59], [-0.72, 3.01, 18.74], [0.95, 6.04, 18.82], [1.7, 4.43, 18.83], [-9.35, 7.66, 18.86], [-0.17, 5.43, 20.08], [-7.46, 6.64, 20.08], [-8.2, 9.62, 21.3], [0.53, 2.41, 21.26], [3.31, 6.01, 22.31], [-9.34, 9.03, 22.52], [-8.59, 7.4, 22.58], [0.89, 4.6, 22.61], [0.48, 2.34, 23.72], [-8.22, 9.61, 23.79], [-2.02, 3.67, 6.62], [-4.24, 2.41, 6.64], [-6.22, 6.06, 7.99], [-3.11, 3.03, 7.84], [-2.33, 1.43, 7.81], [-3.89, 4.64, 7.84], [-4.21, 2.43, 9.13], [-1.97, 3.63, 9.11], [2.07, 6.65, 10.33], [-4.97, 5.48, 10.34], [-5.5, 3.03, 11.54], [-3.83, 6.06, 11.58], [-3.09, 4.45, 11.56], [0.2, 7.67, 11.58], [-4.97, 5.47, 12.82], [2.08, 6.64, 12.82], [-1.97, 3.61, 13.96], [-4.25, 2.44, 13.96], [-6.22, 6.06, 15.2], [-3.11, 3.03, 15.2], [-2.37, 1.41, 15.2], [-3.85, 4.65, 15.2], [-4.25, 2.44, 16.44], [-1.97, 3.61, 16.44], [2.08, 6.64, 17.59], [-4.97, 5.47, 17.59], [-2.16, 9.08, 18.75], [-3.83, 6.05, 18.83], [-3.07, 4.44, 18.84], [0.2, 7.66, 18.87], [-4.94, 5.44, 20.1], [2.09, 6.63, 20.08], [-2.07, 3.57, 21.31], [-4.32, 2.42, 21.35], [-1.46, 5.99, 22.29], [-3.16, 2.97, 22.58], [-2.39, 1.34, 22.58], [-3.92, 4.6, 22.71], [-0.9, 8.37, 23.85], [-2.0, 3.55, 23.8], [-8.52, 6.62, 43.78], [-8.52, 6.61, 42.82], [-6.96, 11.68, 41.68], [-5.15, 10.68, 40.51], [-5.14, 10.67, 39.55], [-8.53, 6.62, 38.97], [-8.52, 6.62, 38.01], [-6.96, 11.68, 36.85], [-5.15, 10.68, 35.68], [-5.14, 10.68, 34.72], [-8.53, 6.62, 34.22], [-8.52, 6.62, 33.25], [-6.96, 11.68, 32.09], [-5.15, 10.68, 30.92], [-5.16, 10.66, 29.95], [-8.48, 6.56, 29.37], [-8.47, 6.63, 28.41], [-10.27, 5.66, 27.2], [-5.19, 10.71, 26.08], [-5.12, 10.55, 25.13], [-3.27, 9.65, 43.78], [-3.27, 9.64, 42.82], [-5.04, 8.65, 41.68], [-3.24, 7.65, 40.51], [-3.23, 7.64, 39.55], [-3.28, 9.65, 38.97], [-3.27, 9.65, 38.01], [-5.04, 8.65, 36.85], [-3.23, 7.65, 35.68], [-3.22, 7.65, 34.72], [-3.28, 9.65, 34.22], [-3.27, 9.65, 33.25], [-5.04, 8.65, 32.09], [-3.23, 7.65, 30.92], [-3.23, 7.67, 29.96], [-6.66, 3.71, 29.34], [-6.6, 3.65, 28.39], [-5.04, 8.68, 27.17], [-3.21, 7.74, 26.09], [-3.23, 7.97, 25.15], [-6.85, 9.65, 43.78], [-6.85, 9.64, 42.82], [-8.63, 8.65, 41.68], [-6.82, 7.65, 40.51], [-6.81, 7.64, 39.55], [-6.86, 9.65, 38.97], [-6.85, 9.65, 38.01], [-8.63, 8.65, 36.85], [-6.82, 7.65, 35.68], [-6.81, 7.65, 34.72], [-6.86, 9.65, 34.22], [-6.85, 9.65, 33.25], [-8.63, 8.65, 32.09], [-6.82, 7.65, 30.92], [-6.82, 7.64, 29.96], [-6.85, 9.7, 29.41], [-6.81, 9.7, 28.45], [-8.61, 8.7, 27.3], [-6.88, 7.71, 26.12], [-6.87, 7.99, 25.2], [-4.94, 6.62, 43.78], [-4.93, 6.61, 42.82], [-6.71, 5.62, 41.68], [-4.9, 4.63, 40.51], [-4.89, 4.62, 39.55], [-4.95, 6.62, 38.97], [-4.94, 6.62, 38.01], [-6.71, 5.62, 36.85], [-4.9, 4.62, 35.68], [-4.89, 4.62, 34.72], [-4.95, 6.62, 34.22], [-4.94, 6.62, 33.25], [-6.71, 5.62, 32.09], [-4.9, 4.62, 30.92], [-4.9, 4.61, 29.96], [-4.95, 6.6, 29.29], [-4.93, 6.64, 28.33], [-6.7, 5.64, 27.09], [-4.88, 4.66, 26.0], [-4.87, 4.38, 25.09], [-3.02, 3.59, 43.78], [-3.02, 3.59, 42.82], [-1.46, 8.65, 41.68], [0.35, 7.65, 40.51], [0.36, 7.64, 39.55], [-3.03, 3.6, 38.97], [-3.02, 3.59, 38.01], [-1.46, 8.65, 36.85], [0.35, 7.65, 35.68], [0.36, 7.65, 34.72], [-3.03, 3.6, 34.22], [-3.02, 3.59, 33.25], [-1.46, 8.65, 32.09], [0.35, 7.65, 30.92], [0.35, 7.65, 29.96], [-3.07, 3.71, 29.38], [-3.03, 3.69, 28.42], [-4.78, 2.65, 27.22], [-2.94, 1.68, 26.2], [-3.05, 1.8, 25.25], [2.23, 6.62, 43.78], [2.23, 6.61, 42.82], [0.45, 5.62, 41.68], [2.26, 4.63, 40.51], [2.27, 4.62, 39.55], [2.22, 6.62, 38.97], [2.23, 6.62, 38.01], [0.46, 5.62, 36.85], [2.27, 4.62, 35.68], [2.28, 4.62, 34.72], [2.22, 6.62, 34.22], [2.23, 6.62, 33.25], [0.46, 5.62, 32.09], [2.27, 4.62, 30.92], [2.26, 4.61, 29.96], [2.21, 6.62, 29.4], [-1.09, 0.62, 28.45], [0.48, 5.68, 27.2], [2.27, 4.68, 26.16], [2.27, 4.4, 25.24], [-1.36, 6.62, 43.78], [-1.35, 6.61, 42.82], [-3.13, 5.62, 41.68], [-1.32, 4.63, 40.51], [-1.31, 4.62, 39.55], [-1.36, 6.62, 38.97], [-1.36, 6.62, 38.01], [-3.13, 5.62, 36.85], [-1.32, 4.62, 35.68], [-1.31, 4.62, 34.72], [-1.37, 6.62, 34.22], [-1.36, 6.62, 33.25], [-3.13, 5.62, 32.09], [-1.32, 4.62, 30.92], [-1.31, 4.61, 29.96], [-1.42, 6.62, 29.35], [-1.37, 6.67, 28.39], [-3.11, 5.68, 27.1], [-1.27, 4.71, 26.11], [-1.38, 4.35, 25.22], [0.56, 3.59, 43.78], [0.57, 3.59, 42.82], [-1.21, 2.59, 41.68], [0.59, 1.6, 40.51], [0.6, 1.59, 39.55], [0.55, 3.6, 38.97], [0.56, 3.59, 38.01], [-1.21, 2.59, 36.85], [0.6, 1.6, 35.68], [0.61, 1.59, 34.72], [0.55, 3.6, 34.22], [0.56, 3.59, 33.25], [-1.21, 2.59, 32.09], [0.6, 1.6, 30.92], [0.6, 1.59, 29.96], [0.52, 3.68, 29.45], [0.58, 3.68, 28.49], [-1.18, 2.66, 27.27], [0.61, 1.67, 26.24], [0.67, 1.85, 25.29]], "relaxed_positions_A": [[-3.46, 9.73, 6.62], [-5.68, 8.47, 6.64], [-0.0, 0.01, 7.99], [-4.55, 9.09, 7.84], [-3.77, 7.48, 7.81], [-5.33, 10.7, 7.84], [-5.66, 8.48, 9.13], [-3.41, 9.68, 9.11], [-2.71, 6.65, 10.33], [-9.74, 5.48, 10.34], [-6.94, 9.09, 11.54], [-8.61, 6.06, 11.58], [-7.86, 4.45, 11.56], [-4.58, 7.67, 11.58], [-9.74, 5.47, 12.82], [-2.69, 6.64, 12.82], [-3.41, 9.67, 13.96], [-5.69, 8.5, 13.96], [-7.66, 12.11, 15.2], [-4.55, 9.08, 15.2], [-3.81, 7.47, 15.2], [-5.29, 10.7, 15.2], [-5.69, 8.5, 16.44], [-3.41, 9.67, 16.44], [-2.69, 6.64, 17.59], [-9.74, 5.47, 17.59], [-6.93, 9.08, 18.83], [-8.6, 6.05, 18.82], [-7.86, 4.43, 18.81], [-4.57, 7.66, 18.85], [-9.72, 5.45, 20.08], [-2.69, 6.63, 20.07], [-3.46, 9.74, 21.28], [-5.69, 8.51, 21.35], [-6.2, 6.08, 22.38], [-4.52, 9.1, 22.57], [-3.73, 7.49, 22.55], [-5.32, 10.71, 22.67], [-5.56, 8.44, 23.85], [-3.38, 9.72, 23.78], [-8.24, 9.73, 6.62], [0.54, 2.41, 6.64], [-1.44, 6.06, 7.99], [1.67, 3.03, 7.84], [-8.55, 7.48, 7.81], [0.89, 4.64, 7.84], [0.56, 2.43, 9.13], [-8.19, 9.68, 9.11], [-7.49, 6.65, 10.33], [-0.19, 5.48, 10.34], [-0.72, 3.03, 11.54], [0.94, 6.06, 11.58], [1.69, 4.45, 11.56], [-9.35, 7.67, 11.58], [-0.19, 5.47, 12.82], [-7.47, 6.64, 12.82], [-8.19, 9.67, 13.96], [0.53, 2.44, 13.96], [-1.44, 6.06, 15.2], [-9.33, 9.08, 15.2], [-8.59, 7.47, 15.2], [0.93, 4.65, 15.2], [0.53, 2.44, 16.44], [-8.19, 9.67, 16.44], [-7.47, 6.64, 17.59], [-0.19, 5.47, 17.59], [-0.72, 3.02, 18.81], [0.95, 6.05, 18.82], [1.69, 4.43, 18.82], [-9.34, 7.66, 18.84], [-0.18, 5.45, 20.07], [-7.46, 6.63, 20.06], [-8.2, 9.67, 21.23], [0.53, 2.44, 21.23], [3.33, 6.05, 22.35], [-9.33, 9.06, 22.48], [-8.57, 7.44, 22.49], [0.92, 4.64, 22.55], [0.53, 2.39, 23.68], [-8.18, 9.64, 23.71], [-2.02, 3.67, 6.62], [-4.24, 2.41, 6.64], [-6.22, 6.06, 7.99], [-3.11, 3.03, 7.84], [-2.33, 1.43, 7.81], [-3.89, 4.64, 7.84], [-4.21, 2.43, 9.13], [-1.97, 3.63, 9.11], [2.07, 6.65, 10.33], [-4.97, 5.48, 10.34], [-5.5, 3.03, 11.54], [-3.83, 6.06, 11.58], [-3.09, 4.45, 11.56], [0.2, 7.67, 11.58], [-4.97, 5.47, 12.82], [2.08, 6.64, 12.82], [-1.97, 3.61, 13.96], [-4.25, 2.44, 13.96], [-6.22, 6.06, 15.2], [-3.11, 3.03, 15.2], [-2.37, 1.41, 15.2], [-3.85, 4.65, 15.2], [-4.25, 2.44, 16.44], [-1.97, 3.61, 16.44], [2.08, 6.64, 17.59], [-4.97, 5.47, 17.59], [-2.17, 9.08, 18.84], [-3.83, 6.05, 18.82], [-3.08, 4.43, 18.81], [0.2, 7.66, 18.85], [-4.95, 5.45, 20.08], [2.09, 6.63, 20.06], [-2.06, 3.6, 21.24], [-4.3, 2.41, 21.3], [-1.45, 6.01, 22.36], [-3.15, 2.99, 22.52], [-2.37, 1.37, 22.52], [-3.91, 4.62, 22.6], [-0.89, 8.42, 23.78], [-1.99, 3.59, 23.71], [-8.5, 6.63, 43.75], [-8.5, 6.63, 42.79], [-6.94, 11.69, 41.64], [-5.13, 10.7, 40.48], [-5.12, 10.68, 39.52], [-8.51, 6.64, 38.94], [-8.5, 6.63, 37.98], [-6.94, 11.69, 36.81], [-5.13, 10.69, 35.65], [-5.12, 10.69, 34.68], [-8.51, 6.64, 34.18], [-8.5, 6.63, 33.21], [-6.94, 11.69, 32.05], [-5.13, 10.69, 30.89], [-5.13, 10.66, 29.93], [-8.46, 6.52, 29.38], [-8.47, 6.59, 28.42], [-10.29, 5.64, 27.24], [-5.2, 10.71, 26.06], [-5.17, 10.52, 25.12], [-3.25, 9.66, 43.75], [-3.25, 9.65, 42.79], [-5.03, 8.66, 41.64], [-3.22, 7.67, 40.48], [-3.21, 7.66, 39.52], [-3.26, 9.66, 38.94], [-3.25, 9.66, 37.98], [-5.02, 8.66, 36.81], [-3.21, 7.67, 35.65], [-3.2, 7.66, 34.68], [-3.26, 9.67, 34.18], [-3.25, 9.66, 33.21], [-5.02, 8.66, 32.05], [-3.21, 7.67, 30.89], [-3.22, 7.69, 29.93], [-6.65, 3.69, 29.33], [-6.63, 3.64, 28.37], [-5.05, 8.67, 27.18], [-3.21, 7.71, 26.06], [-3.23, 7.99, 25.14], [-6.83, 9.66, 43.75], [-6.83, 9.65, 42.79], [-8.61, 8.66, 41.64], [-6.8, 7.67, 40.48], [-6.79, 7.66, 39.52], [-6.84, 9.66, 38.94], [-6.84, 9.66, 37.98], [-8.61, 8.66, 36.81], [-6.8, 7.67, 35.65], [-6.79, 7.66, 34.68], [-6.85, 9.67, 34.18], [-6.84, 9.66, 33.21], [-8.61, 8.66, 32.05], [-6.8, 7.67, 30.89], [-6.79, 7.65, 29.93], [-6.79, 9.69, 29.42], [-6.8, 9.68, 28.46], [-8.63, 8.68, 27.4], [-6.91, 7.71, 26.11], [-6.99, 8.08, 25.22], [-4.92, 6.63, 43.75], [-4.91, 6.63, 42.79], [-6.69, 5.63, 41.64], [-4.89, 4.64, 40.48], [-4.88, 4.63, 39.52], [-4.93, 6.64, 38.94], [-4.92, 6.63, 37.98], [-6.69, 5.64, 36.81], [-4.88, 4.64, 35.65], [-4.87, 4.63, 34.68], [-4.93, 6.64, 34.18], [-4.92, 6.63, 33.21], [-6.69, 5.64, 32.05], [-4.88, 4.64, 30.89], [-4.89, 4.62, 29.93], [-4.96, 6.6, 29.27], [-4.95, 6.62, 28.31], [-6.72, 5.64, 27.11], [-4.9, 4.63, 26.0], [-4.84, 4.3, 25.1], [-3.0, 3.6, 43.75], [-3.0, 3.6, 42.79], [-1.44, 8.66, 41.64], [0.36, 7.67, 40.48], [0.37, 7.66, 39.52], [-3.01, 3.61, 38.94], [-3.0, 3.6, 37.98], [-1.44, 8.66, 36.81], [0.37, 7.67, 35.65], [0.38, 7.66, 34.68], [-3.01, 3.61, 34.18], [-3.0, 3.6, 33.21], [-1.44, 8.66, 32.05], [0.37, 7.67, 30.89], [0.35, 7.67, 29.93], [-3.08, 3.73, 29.4], [-3.06, 3.68, 28.44], [-4.8, 2.63, 27.25], [-2.94, 1.66, 26.2], [-3.01, 1.83, 25.25], [2.25, 6.63, 43.75], [2.25, 6.63, 42.79], [0.47, 5.63, 41.64], [2.28, 4.64, 40.48], [2.29, 4.63, 39.52], [2.24, 6.64, 38.94], [2.25, 6.63, 37.98], [0.47, 5.64, 36.81], [2.28, 4.64, 35.65], [2.29, 4.63, 34.68], [2.24, 6.64, 34.18], [2.25, 6.63, 33.21], [0.47, 5.64, 32.05], [2.28, 4.64, 30.89], [2.29, 4.63, 29.93], [2.2, 6.59, 29.42], [-1.1, 0.57, 28.45], [0.46, 5.66, 27.23], [2.26, 4.62, 26.19], [2.23, 4.33, 25.27], [-1.34, 6.63, 43.75], [-1.33, 6.63, 42.79], [-3.11, 5.63, 41.64], [-1.3, 4.64, 40.48], [-1.29, 4.63, 39.52], [-1.35, 6.64, 38.94], [-1.34, 6.63, 37.98], [-3.11, 5.64, 36.81], [-1.3, 4.64, 35.65], [-1.29, 4.63, 34.68], [-1.35, 6.64, 34.18], [-1.34, 6.63, 33.21], [-3.11, 5.64, 32.05], [-1.3, 4.64, 30.89], [-1.3, 4.63, 29.93], [-1.42, 6.61, 29.34], [-1.38, 6.64, 28.38], [-3.13, 5.66, 27.13], [-1.28, 4.65, 26.13], [-1.4, 4.26, 25.25], [0.58, 3.6, 43.75], [0.58, 3.6, 42.79], [-1.2, 2.61, 41.64], [0.61, 1.61, 40.48], [0.62, 1.6, 39.52], [0.57, 3.61, 38.94], [0.58, 3.6, 37.98], [-1.19, 2.61, 36.81], [0.62, 1.61, 35.65], [0.63, 1.61, 34.68], [0.57, 3.61, 34.18], [0.58, 3.6, 33.21], [-1.19, 2.61, 32.05], [0.62, 1.61, 30.89], [0.61, 1.6, 29.93], [0.53, 3.7, 29.48], [0.56, 3.67, 28.52], [-1.2, 2.64, 27.36], [0.6, 1.65, 26.25], [0.69, 1.93, 25.33]], "largest_force_eV_per_A": 0.047}, "run_times": ["structure search with the learned potential PET-MAD and D3 (280 atoms): 856 s on 16 vCPUs (AMD EPYC).", "r²SCAN+rVV10 potentials and edges of a bulk crystal in our DFT code, 2 runs (5 to 8 atoms): 5 to 6 s each on 16 vCPUs (AMD EPYC).", "HSE06 band edges of a bulk crystal in our DFT code, 2 runs (5 to 8 atoms): 4 to 9 s each on 16 vCPUs (AMD EPYC).", "r²SCAN+rVV10 relaxation of a slab in our DFT code, 3 runs (120 to 280 atoms): 97 to 835 s each on 16 vCPUs (Intel Xeon).", "r²SCAN+rVV10 single point of a slab in our DFT code, 3 runs (120 to 280 atoms): 49 to 691 s each on 16 vCPUs (Intel Xeon)."]}